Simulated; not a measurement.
{"formula": "ZrV4Mn5", "space_group": "P4/mmm", "property": "orbital make-up of the electronic states", "method": {"name": "r²SCAN, with Löwdin's projections of the states", "program": "our DFT code", "known_error": "In our tests on 61 crystals, our DFT code and VASP agreed within 0.05 eV on a centre and 1 point on a share nine times in ten, but another choice of orbitals often changes a share by 10 to 60% of itself, and typically moves a centre by 0.1 eV, or by 0.3 for an early metal's d and 0.7 for a metal's p."}, "notes": ["Our DFT code projects the states on free atoms' orbitals, made orthogonal by Löwdin's method, and our own script averages over energy, so counts and shares are approximate.", "A shell's centre is the mean energy of the middle 80% of its filled states, over all its element's atoms, and its marks are the means around their 10% and 90% points. Its count includes its share of the bonds, so a formally empty shell has one too.", "Energies are from the Fermi level, and states are counted down to −12 eV, or −17 for Zr 4d and V 3d. A shell may have gaps between its marks, so its centre is a mean and needn't be a level. Weight in a distant band can pull a mark far out, and the centre too.", "Densities of states are of both spins, and are converged to about 5%, except beside narrow peaks and in dips. Those at the Fermi level are averaged over about 0.1 eV, so beside a steep edge they take in its tail.", "The rest of the states lies in shells that aren't named, such as most elements' outer s, or in no orbital, as between the atoms. Most metals' empty p shells aren't projected on, so their neighbours' counts and shares take in part of that weight.", "The remaining notes are on the crystal's structure and ground state.", "r²SCAN can give a metal moments that are too large, or that the real one lacks, and can choose the wrong order.", "r²SCAN's large moments on V or Mn made several metals' volumes over 5% too large in our tests."], "structure": {"cell": {"a": 3.022, "c": 15.847}, "sites": [["Zr", "1a", 0, 0, 0], ["V", "2g", 0, 0, 0.2165], ["V", "2g", 0, 0, 0.406], ["Mn", "1d", 0.5, 0.5, 0.5], ["Mn", "2h", 0.5, 0.5, 0.1293], ["Mn", "2h", 0.5, 0.5, 0.313]], "relaxed_in": "r²SCAN", "starting_structure": "a guess, made by putting other elements into a known structure and scaling its cell"}, "values": {"filled_shells": {"Zr 4d": {"electrons_per_atom": 3.3, "centre_eV": -1.8, "lower_mark_eV": -3.7, "upper_mark_eV": -0.4}, "V 3d": {"electrons_per_atom": 3.9, "centre_eV": -1.8, "lower_mark_eV": -3.5, "upper_mark_eV": -0.5}, "Mn 3d": {"electrons_per_atom": 5.7, "centre_eV": -2.48, "lower_mark_eV": -3.6, "upper_mark_eV": -1.0}}, "states_at_the_fermi_level_per_eV_per_atom": 0.65, "mean_states_per_eV_per_atom_in_ranges_from_the_fermi_level": {"−1.5 to 0 eV": 1.05, "−0.3 to 0 eV": 0.63, "0 to 0.3 eV": 0.43, "0 to 1.5 eV": 0.67}, "shares_at_the_fermi_level_percent": {"V 3d": 41, "Mn 3d": 28, "Zr 4d": 11, "the rest": 20}, "states_at_the_fermi_level_per_eV_per_atom_of_its_element": {"Zr 4d": 0.74, "V 3d": 0.66, "Mn 3d": 0.36}}, "ground_state": {"method": "r²SCAN", "program": "our DFT code", "energy_above_hull_meV_per_atom": 17, "magnetic_order": "ferrimagnetic"}, "notes_on_the_results": {"notes": ["Within 1.5 eV of the Fermi level the density of states, per eV and atom and averaged over about 0.1 eV, is highest (1.64) at the upper end of that range. Within 1.5 eV of the Fermi level it is lowest (0.36) at +0.25 eV."]}, "run_times": {"this_property": ["Our DFT code, r²SCAN single point with density of states (10 atoms, 432 k-points, 2,420-point k-mesh for the density of states, spin-polarised): 43 s on 16 vCPUs (AMD EPYC)."]}}